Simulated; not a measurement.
{"reaction": "Ru(C2H5)Cp(CO)2 + Cl → Ru(C2H4)Cp(CO)2 + HCl", "what": "Abstraction in the gas: Cl takes H from C.", "abbreviations": {"Cp": "cyclopentadienyl, C5H5"}, "about": "One reaction of two uncharged molecules in the gas. The first is a precursor for atomic layer or chemical vapour deposition, a fragment of one or the product of its earlier exchanges, and the other a co-reactant, etchant, by-product or radical that it may meet. Such reactions run where doses overlap, and are only analogues of those on a surface. The reaction was listed by rule, so the same pair may react faster in another way, and its molecules may never have been made. Each is taken as a monomer, though some, such as BH3 and many of Al's, dimerise. Formulas show which atoms are joined, and no multiple bonds.", "method": {"program": "PySCF 2.15.1, in Gaussian basis sets with density fitting. Elements beyond Kr have scalar-relativistic core potentials, and lighter ones no relativity.", "search": "The learned potential OrbMol-v2 searched each molecule's shapes, conformers and spins. It sought the path from random guesses with the bonds half made, and by drawing the free molecules together, and followed each saddle down on both sides. Isomers of one complex are taken to interconvert freely.", "structures": "The lowest few forms of each molecule and the lowest path's saddles were relaxed in ωB97X-D3(BJ), in def2-TZVP with def2-SVP on C and H. So were that path's intermediates, and the reactants' complex and the deepest one where the potential binds them by over 34 kJ/mol, in one whole spin. That functional also gave the harmonic vibrations (by finite differences), the dipoles, the Mayer bond orders and the Hirshfeld charges, whose free atoms are spherical, spin-restricted Hartree–Fock ones.", "energies": "Single points on those structures in def2-TZVPD, with no counterpoise correction. ωB97M-V is the main method, and each molecule has the spin that is lowest in it. Open shells are unrestricted, and so is a singlet saddle, pair's complex or molecule with a partly filled d shell, where ωB97X-D3(BJ) finds that lower. Those states were tested for stability only in that functional, from which the others start. The d⁰ molecules of Cr, Ru and Os were tested too, unless a doubt says otherwise, but are taken as open shells only where all four functionals prefer that by 8 kJ/mol or more, since exact exchange favours it. Other singlet molecules are restricted and untested. r²SCAN has no exact exchange, and usually puts barriers too low. Spin–orbit coupling is left out, but for the levels of free O, OH and halogen atoms, which are from separate first-order PBE0 runs in our DFT code.", "thermal_terms": "Ideal gases at 1 bar, of rigid rotors with unscaled harmonic vibrations, each in one conformer. The entropy of modes under about 100 cm⁻¹ is damped by Grimme's formula. All the methods share these terms.", "rates": "Transition-state theory from the free reactants over each saddle, with Eckart's tunnelling. That is in series with their meeting, as hard spheres 5 Å across, and with the products' parting, by detailed balance with such a meeting (or for a single product, with its falling apart at kT/h). They're forward rates, in the limit of high pressure, with any complex in a steady state. An error of 10 kJ/mol changes one eightfold at 300 °C. The shared entropies' error can be tenfold too, and isn't in the spread."}, "known_errors": ["Against measurements on small molecules, ωB97M-V missed three of our five marks. Its reaction enthalpies are off by 7 kJ/mol on average (8%) in 27 cases with no transition metal, which passed, and by 20 (24%) in 14 with one, which missed. Its 16 rates of abstraction are off threefold on average, which passed. Its 12 other rates are off twentyfold, and their changes between like cases by 106%, which missed. The worst are its only two of transition metals: Ti(NMe2)4 with NH3 is ten million times too slow, for no known reason, and Fe(CO)4 with H2, which changes spin, 20,000 times too fast. Its 20 activation energies are off by 7 kJ/mol (42%), which missed. In that order CCSD(T), which lacks that Ti case, is off by 6%, 16%, elevenfold, eightfold and 21%. Four more cases have no calculated rate. Nearly all the rates are of silanes and germanes, and none is of Mo, W, Ru, Rh or Ir, nor of an exchange between centres, a silylation, an addition to an oxo or a transfer of O.", "In 47 random cases with a rate, most of them small, a separate search from other random starts gave one over ten times higher in 1 (2%), by 300,000 times, and over ten times lower in 2.", "DFT refines only the potential's lowest saddle for a stage, unless that fails. "], "molecules": {"Ru(C2H5)Cp(CO)2": {"spin": "singlet", "reacting_bonds": ["C–H 1.10 Å, order 0.97"], "charges_e": ["Ru +0.33", "C -0.14"], "dipole_D": 2.94, "symmetry_number": 1}, "Cl": {"spin": "doublet", "dipole_D": 0.0, "symmetry_number": 1}, "Ru(C2H4)Cp(CO)2": {"spin": "doublet", "charges_e": ["Ru +0.32"], "dipole_D": 2.75, "symmetry_number": 1}, "HCl": {"spin": "singlet", "reacting_bonds": ["Cl–H 1.28 Å, order 0.99"], "charges_e": ["Cl -0.13"], "dipole_D": 1.26, "symmetry_number": 1}}, "reaction_enthalpy_at_298_K_kJ_mol": {"ωB97M-V": -48.3, "PW6B95-D3(BJ)": -56.9, "PBE0-D3(BJ)": -55.3, "r²SCAN-D4": -68.6, "range": "20.3 kJ/mol, 35% of their mean size", "signs": "agree"}, "of_which_zero_point_kJ_mol": -21.1, "reaction_entropy_at_298_K_J_mol_K": 34.3, "ωB97M-V_reaction_free_energy_at_1_bar_kJ_mol": {"100 °C": -61.2, "200 °C": -65.0, "300 °C": -68.8, "400 °C": -72.8}, "paths": [{"whole_spin": "doublet", "tries": 88, "path": "The lowest found. A lower one may exist.", "stages": [{"no_barrier": "On the potential the free reactants can fall together into the products' complex with no barrier. ωB97X-D3(BJ) single points at 19 places on that approach, from -3 to -37 kJ/mol over those molecules in their lowest spins, show none over 4 kJ/mol, though one between two of them wouldn't show, and that functional and basis tend to bind more than ωB97M-V does."}], "lowest_complexes_found": [{"what": "the reactants' complex", "enthalpy_over_the_free_reactants_at_298_K_kJ_mol": {"ωB97M-V": -83.9, "PW6B95-D3(BJ)": -92.8, "PBE0-D3(BJ)": -90.3, "r²SCAN-D4": -105.1, "range": "21.2 kJ/mol, 23% of their mean size", "signs": "agree"}, "entropy_at_298_K_J_mol_K": -115.2, "parting": ["C–H 1.10 Å, order 0.96"], "forming": ["Cl–H 2.86 Å, order 0.00"], "other_bonds_between_the_two": ["Ru–Cl 2.71 Å, order 0.58"], "charge_on_the_first_reactants_atoms_e": 0.35, "spin_on_them": 0.74}]}], "rates": {"no_saddle": "The methods enter only by the reaction's free energy, so their agreement says nothing of the rate's error.", "°C": [100, 200, 300, 400], "log10_rate_constant_cm3_per_molecule_and_s": {"hard spheres": [-9.4, -9.4, -9.3, -9.3]}, "ωB97M-V_log10_chance_per_collision": [0.0, 0.0, 0.0, 0.0], "ωB97M-V_limited_at_300_°C_by": "the reactants' meeting, so this is only a ceiling, and the need to line up can make the real rate far lower"}, "run_times": ["search over shapes, conformers and spins, with the learned potential OrbMol-v2, 3 runs (2 to 22 atoms): 10 to 219 s each on 4 vCPUs (AMD EPYC).", "ωB97X-D3(BJ) relaxations and vibrations, and single points in four functionals, in PySCF, 2 runs (21 to 22 atoms): 4,046 to 11,334 s each on 8 vCPUs (AMD EPYC, Intel Xeon).", "ωB97X-D3(BJ) relaxations and vibrations, and single points in four functionals, in PySCF, 2 runs (1 to 2 atoms): 4 to 8 s each on 4 vCPUs (AMD EPYC).", "search for a reaction's path, with the learned potential OrbMol-v2 (23 atoms): 836 s on 16 vCPUs (Intel Xeon).", "ωB97X-D3(BJ) single points along a path, in PySCF (23 atoms): 3,176 s on 16 vCPUs (AMD EPYC).", "ωB97X-D3(BJ) relaxation of a complex, its vibrations, and single points in four functionals, in PySCF (23 atoms): 5,273 s on 16 vCPUs (AMD EPYC)."]}